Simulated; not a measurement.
{"formula": "Ga4GeS7", "space_group": "Pc", "property": "surface energy and band edges", "of": {"face": "(1 1 -1)", "terminations": ["Ga (out of GaS), with S at 0.12 Å beneath it as cut", "S (out of GaS), with Ga at 0.42 Å beneath it as cut"]}, "method": {"name": "r²SCAN on a slab", "program": "dft"}, "notes": ["The cut shares one plane's atoms unevenly between the two sides, and a face that ends in a whole plane can have very different values.", "The cut breaks 5.1 Ga–S (2.22 to 2.34 Å) and 0.9 Ge–S (2.45 Å) bonds per nm², for the two new faces together.", "The slab's two sides differ, so its energy and stress are their means, and any pair of numbers is in the order of the terminations.", "The slab is bare and stoichiometric. A learned potential (PET-OMat) chose its cut.", "The remaining notes are on the crystal's structure and ground state.", "The gap in r²SCAN is typically 20 to 30% too narrow, by our tests."], "caution": "Some of these results are doubtful; see the notes after them.", "structure": {"cell": {"a": 7.221, "b": 6.451, "c": 12.467, "beta": 107.14}, "sites": [["Ga", "2a", 0, 0.0748, 0], ["Ga", "2a", 0.2566, 0.4228, 0.5094], ["Ga", "2a", 0.3794, 0.2497, 0.2459], ["Ga", "2a", 0.5153, 0.0823, 0.0035], ["Ge", "2a", 0.8726, 0.3213, 0.223], ["S", "2a", 0.0976, 0.0572, 0.1937], ["S", "2a", 0.2206, 0.2492, 0.9305], ["S", "2a", 0.3569, 0.4192, 0.6951], ["S", "2a", 0.4866, 0.2566, 0.4415], ["S", "2a", 0.6151, 0.0608, 0.1971], ["S", "2a", 0.7324, 0.2665, 0.95], ["S", "2a", 0.9668, 0.2579, 0.4321]], "relaxed_in": "r²SCAN", "starting_structure": "a guess, made by putting other elements into another crystal's structure, and relaxing or resizing it with learned potentials", "slab": {"atoms": 120, "thickness_A": 23.6, "surface_cell": {"a": 9.68, "b": 12.43, "gamma": 77.7}}}, "values": {"mean_surface_energy_J_per_m2": null, "ionisation_energy_eV": null, "electron_affinity_eV": null}, "ground_state": {"method": "r²SCAN", "program": "dft", "energy_above_hull_meV_per_atom": 7, "magnetic_order": "none"}, "notes_on_the_results": {"notes": ["As cut, the slab has an electric field inside, from a polar cut or from charge that passes between its sides, and it wasn't relaxed. Another termination of this face needn't have one. Such a field tilts a slab's levels, and makes its energy depend on its thickness. So its figures are unreliable, and none is given as a value."], "on_the_method": {"known_error": "None applies, since it gives no value."}}, "run_times": {"this_property": ["The learned potential PET-OMat, first guess at the structure, which DFT may not use (24 atoms): 12 s on 4 vCPUs (AMD EPYC).", "The learned potential PET-OMat, screening and relaxations of candidate slabs, 5 runs: from 71 s (at most 128 atoms, 1 face) to 5.3 min (at most 128 atoms, 15 faces) on 16 vCPUs (AMD EPYC), summing to 14 min.", "r²SCAN relaxation in a fixed cell, 2 runs (6 k-points, cell with vacuum): 53 s (48 atoms, 5 steps) and 92 s (72 atoms, 6 steps) on 16 vCPUs (Intel Xeon).", "r²SCAN single point, 17 runs: from 39 s (48 atoms, 6 k-points, cell with vacuum) to 21 min (120 atoms, 24 k-points, cell with vacuum) on 16 vCPUs (Intel Xeon), summing to 89 min.", "r²SCAN single point, 5 runs: from 47 s (24 atoms, 24 k-points) to 62 s (24 atoms, 32 k-points) on 4 vCPUs (Intel Xeon), summing to 4.7 min.", "r²SCAN single point with band energies (72 atoms, 6 k-points, bands at 17 k-points, cell with vacuum): 2.2 min on 16 vCPUs (Intel Xeon).", "r²SCAN single point with band energies, 2 runs (24 atoms, bands at 1 k-point): 25 s (24 k-points) and 26 s (12 k-points) on 4 vCPUs (Intel Xeon).", "HSE06 single point with band energies (24 atoms, 24 k-points, bands at 2 k-points): 45 s on 32 vCPUs (Intel Xeon).", "HSE06 single point (48 atoms, 2 k-points, cell with vacuum): 66 s on 16 vCPUs (Intel Xeon).", "Together these used 30 vCPU-hours.", "These runs were for 7 cuts of its faces together."]}}